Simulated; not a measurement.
{"formula": "BaLa2BeS5", "space_group": "P2_1/c", "property": "Bader charges", "method": {"name": "r²SCAN, with Bader's analysis of the density", "program": "our DFT code", "known_error": "In our tests on over 100 crystals, our DFT code's and VASP's mean charges of an element differed by 0.01 e in the median, and by about 0.3 e at most, in perchlorates, where our DFT code's match a calculation with all the electrons."}, "notes": ["Sites are numbered by element in the order of the structure's list, and are given only where an element's atoms differ by 0.05 e or more.", "A Bader charge is not an oxidation state: in a salt it's usually smaller, and in an alloy it also counts how the atoms share the space.", "Our own script averages the atoms' charges, and gives any maximum of the density on a bond between two like atoms of a non-metal or metalloid to those atoms.", "The remaining notes are on the crystal's structure and ground state.", "The gap in r²SCAN is typically 20 to 30% too narrow, by our tests."], "values": {"mean_charges_e": {"Ba": 1.49, "La": 1.95, "Be": 1.67, "S": -1.41}, "charges_of_unlike_sites_e": {"S1": -1.46, "S2": -1.44, "S3": -1.32, "S4": -1.43, "S5": -1.4}, "mean_basin_volumes_Å3": {"Ba": 25.5, "La": 20.6, "Be": 1.9, "S": 28.2}}, "structure": {"cell": {"a": 8.931, "b": 7.992, "c": 11.735, "beta": 90.66}, "sites": [["Ba", "4e", 0.0176, 0.0754, 0.3284], ["La", "4e", 0.2517, 0.591, 0.4834], ["La", "4e", 0.4856, 0.0715, 0.3219], ["Be", "4e", 0.2554, 0.1904, 0.6053], ["S", "4e", 0.0544, 0.1895, 0.0658], ["S", "4e", 0.2706, 0.1394, 0.7848], ["S", "4e", 0.2718, 0.673, 0.7237], ["S", "4e", 0.2743, 0.5286, 0.006], ["S", "4e", 0.4483, 0.176, 0.0728]], "relaxed_in": "r²SCAN", "starting_structure": "a guess, made by putting other elements into another crystal's structure, and relaxing or resizing it with learned potentials"}, "ground_state": {"method": "r²SCAN", "program": "our DFT code", "energy_above_hull_meV_per_atom": 0, "magnetic_order": "none"}, "run_times": {"this_property": ["Our DFT code, r²SCAN single point with Bader charges (36 atoms, 60 k-points): 47 s on 16 vCPUs (Intel Xeon)."]}}